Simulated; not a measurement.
{"formula": "K2Ge4O7", "space_group": "P-3m1", "property": "effective masses", "method": {"name": "r²SCAN without spin–orbit coupling or phonons, as the bare bands' conductivity masses, averaged over each edge's carriers at 300 K", "program": "The DFT code and BoltzTraP2 26.3.1", "known_error": "In our tests against HSE06 with spin–orbit coupling, r²SCAN's mean masses were 8% off for the electrons of 12 semiconductors and 13% off for the holes of nine, which were mostly too light."}, "notes": ["A carrier's mass is the harmonic mean over directions.", "The distance to the next band is the least at one k-point, among the states within 0.1 eV of the edge.", "Coordinates of k are in the reciprocal axes of the conventional cell.", "The remaining notes are on the crystal's structure and ground state.", "The gap in r²SCAN is typically 20 to 30% too narrow, by our tests."], "structure": {"cell": {"a": 5.541, "c": 7.918}, "sites": [["K", "2d", "1/3", "2/3", 0.4045], ["Ge", "2c", 0, 0, 0.2188], ["Ge", "2d", "1/3", "2/3", 0.8473], ["O", "1a", 0, 0, 0], ["O", "6i", 0.1717, 0.8283, 0.7068]], "relaxed_in": "r²SCAN", "starting_structure": "a guess, made by putting other elements into another crystal's structure, and relaxing or resizing it with learned potentials"}, "values": {"electron_mass_mₑ": 0.8, "electron_masses_by_direction_mₑ": {"in the ab plane": 0.72, "along c": 1.0}, "electron_density_of_states_mass_mₑ": 1.2, "effective_density_of_conduction_states_at_300_K_per_cm3": 3.5e+19, "conduction_bottom_at": "K", "distance_to_the_next_conduction_band_eV": 1.41, "hole_mass_mₑ": 2.6, "hole_masses_by_direction_mₑ": {"in the ab plane": 5.0, "along c": 1.3}, "hole_density_of_states_mass_mₑ": 6.6, "effective_density_of_valence_states_at_300_K_per_cm3": 4.3e+20, "valence_top_at": "near k = (0.11, 0.11, 0)", "distance_to_the_next_valence_band_eV": 0.64}, "ground_state": {"method": "r²SCAN", "program": "dft", "energy_above_hull_meV_per_atom": 0, "magnetic_order": "none"}, "run_times": {"this_property": ["r²SCAN single point with band energies, 2 runs (13 atoms, 48 k-points): 7 s (bands at 1 k-point) and 13 s (bands at 38 k-points) on 4 vCPUs (Intel Xeon).", "r²SCAN single point with band energies, 4 runs (13 atoms, 48 k-points): from 9 s (bands at 253 k-points) to 18 s (bands at 320 k-points) on 16 vCPUs (Intel Xeon), summing to 55 s.", "BoltzTraP2, band interpolation and Boltzmann transport (13 atoms, 3 bands, 478 irreducible k-points): 5 s on 4 vCPUs (AMD EPYC).", "Together these used 16 vCPU-minutes."]}}